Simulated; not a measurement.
{"material": "amorphous Al₅₈Si₄₂ oxynitride with 27% N", "family": "silicate, aluminate and oxynitride glasses", "design": {"Al": 58, "Mg": 0, "Sr": 0, "La": 0, "Y": 0, "Sc": 0, "Ta": 0, "Ti": 0, "nitrogen": 27}, "nominal_atomic_percent": {"Al": 23.14, "Si": 16.76, "O": 43.88, "N": 16.23}, "method": "One small cell of this glass, which a learned potential quenched from the melt. r²SCAN in the DFT code relaxed the atoms without spin, in a cell whose volume the potential had set, and HSE06 was run on the result. A gap lies between a cell's highest filled and lowest empty levels at Γ, so tail and defect states count. The formation energy is from the elements' crystals and O₂ and N₂ molecules, with no correction. The quench is many orders of magnitude faster than any real melt's, and the glass has no hydrogen or pores, so a deposited film may be denser or lighter. This composition may crystallise, unmix or lose nitrogen when it is really melted.", "check_against_measurements": "None of these values has been checked against measurements.", "atoms_in_the_cell": {"Al": 19, "N": 13, "O": 35, "Si": 13}, "shows_crystalline_order": false, "formation_energy_ev_per_atom": -2.462, "r2scan_gap_ev": 3.478, "hse06_gap_ev": 4.41, "relaxation": {"converged": true, "steps": 6, "energy_change_ev": -0.111, "largest_force_left_ev_per_angstrom": 0.025}, "structure_from_the_learned_potential": {"cubic_cell_side_angstrom": 9.843, "positions_angstrom": {"Al": [[4.1, 6.664, 0.517], [3.108, 5.73, 3.338], [6.887, 9.473, 3.722], [7.643, 3.796, 7.36], [3.489, 4.84, 7.776], [8.871, 9.339, 1.633], [4.856, 0.866, 4.699], [6.019, 6.379, 7.896], [5.483, 4.255, 4.938], [1.826, 0.866, 1.381], [1.846, 7.345, 8.147], [4.587, 8.89, 1.97], [2.035, 7.921, 1.582], [4.915, 7.149, 4.789], [6.784, 8.848, 9.765], [0.236, 0.496, 4.224], [6.661, 4.307, 0.4], [9.389, 4.08, 9.722], [4.949, 2.136, 2.379]], "N": [[8.528, 0.197, 9.726], [7.93, 3.022, 0.191], [1.887, 5.632, 7.525], [8.489, 6.002, 3.424], [5.464, 0.419, 2.847], [1.014, 1.483, 2.955], [0.177, 8.168, 8.281], [1.722, 3.051, 6.913], [3.052, 2.458, 1.786], [0.678, 9.049, 1.119], [1.54, 0.954, 9.199], [2.551, 3.903, 4.184], [7.485, 1.995, 7.521]], "O": [[6.353, 7.71, 3.596], [5.261, 8.103, 0.498], [0.048, 4.798, 5.449], [4.233, 8.951, 4.928], [8.126, 9.28, 6.762], [1.135, 3.472, 9.64], [1.379, 6.472, 2.574], [7.255, 4.496, 5.622], [5.618, 6.652, 6.276], [4.903, 5.536, 3.919], [6.169, 0.689, 9.606], [3.507, 1.589, 5.503], [0.561, 4.03, 2.512], [8.493, 6.774, 6.267], [7.224, 7.615, 8.449], [7.672, 8.024, 1.472], [2.708, 8.355, 7.006], [2.528, 7.333, 9.8], [3.465, 5.099, 1.299], [5.295, 3.279, 0.982], [4.514, 5.941, 8.748], [6.448, 5.716, 1.462], [9.125, 1.388, 5.399], [4.249, 4.021, 6.319], [8.589, 9.622, 3.344], [3.75, 7.277, 2.295], [3.014, 6.898, 4.792], [5.389, 2.746, 4.003], [3.029, 9.505, 1.692], [9.246, 5.549, 0.846], [3.436, 3.328, 8.936], [1.372, 9.088, 4.764], [6.694, 4.819, 8.456], [6.567, 0.556, 5.249], [9.268, 4.371, 7.87]], "Si": [[7.213, 6.738, 2.459], [2.68, 8.412, 5.414], [1.747, 2.982, 2.976], [7.525, 1.556, 9.242], [0.334, 9.544, 9.321], [8.512, 5.593, 5.127], [1.855, 2.492, 8.575], [0.789, 4.555, 6.902], [7.867, 0.93, 6.265], [3.667, 3.609, 0.734], [2.942, 3.081, 5.627], [8.581, 7.918, 7.444], [0.027, 5.541, 2.353]]}}, "structure_relaxed_by_dft": {"cubic_cell_side_angstrom": 9.843, "positions_angstrom": {"Al": [[4.068, 6.657, 0.495], [3.09, 5.737, 3.382], [6.891, 9.494, 3.705], [7.659, 3.792, 7.384], [3.476, 4.827, 7.758], [8.864, 9.353, 1.628], [4.846, 0.862, 4.701], [6.012, 6.39, 7.896], [5.492, 4.25, 4.94], [1.824, 0.854, 1.395], [1.847, 7.372, 8.128], [4.571, 8.879, 1.964], [2.024, 7.919, 1.584], [4.909, 7.156, 4.791], [6.775, 8.859, 9.762], [0.244, 0.502, 4.246], [6.675, 4.302, 0.407], [9.413, 4.085, 9.751], [4.952, 2.141, 2.381]], "N": [[8.514, 0.193, 9.71], [7.944, 3.028, 0.188], [1.892, 5.662, 7.495], [8.511, 5.994, 3.427], [5.453, 0.411, 2.832], [1.021, 1.475, 2.968], [0.182, 8.19, 8.252], [1.741, 3.068, 6.915], [3.065, 2.456, 1.793], [0.662, 9.032, 1.12], [1.529, 0.95, 9.219], [2.555, 3.909, 4.172], [7.476, 1.991, 7.531]], "O": [[6.368, 7.705, 3.61], [5.246, 8.096, 0.487], [0.056, 4.793, 5.45], [4.237, 8.95, 4.914], [8.07, 9.268, 6.764], [1.151, 3.486, 9.609], [1.375, 6.471, 2.598], [7.269, 4.495, 5.636], [5.607, 6.648, 6.277], [4.9, 5.535, 3.934], [6.145, 0.703, 9.631], [3.479, 1.575, 5.482], [0.575, 4.015, 2.463], [8.505, 6.776, 6.272], [7.222, 7.615, 8.459], [7.656, 8.04, 1.481], [2.729, 8.375, 7.006], [2.512, 7.346, 9.795], [3.447, 5.088, 1.238], [5.299, 3.282, 0.976], [4.502, 5.938, 8.728], [6.49, 5.699, 1.489], [9.145, 1.377, 5.438], [4.245, 4.012, 6.297], [8.59, 9.644, 3.339], [3.743, 7.248, 2.286], [3.023, 6.902, 4.811], [5.383, 2.747, 4.006], [3.005, 9.479, 1.733], [9.276, 5.578, 0.848], [3.445, 3.292, 8.92], [1.375, 9.084, 4.763], [6.701, 4.833, 8.459], [6.572, 0.581, 5.223], [9.279, 4.378, 7.878]], "Si": [[7.23, 6.749, 2.47], [2.681, 8.419, 5.418], [1.75, 2.969, 2.975], [7.506, 1.557, 9.25], [0.33, 9.537, 9.329], [8.524, 5.589, 5.14], [1.86, 2.471, 8.575], [0.801, 4.561, 6.911], [7.858, 0.933, 6.27], [3.667, 3.592, 0.716], [2.937, 3.079, 5.612], [8.577, 7.929, 7.447], [0.045, 5.527, 2.351]]}}, "run_times": ["a learned potential's quench at 7 K/ps in LAMMPS, 4 melts to a run, 4 runs (401 atoms): 4,614 to 4,671 s each on 4 vCPUs (AMD EPYC).", "a learned potential's quench of 6 small cells in LAMMPS (80 atoms): 242 s on 4 vCPUs (AMD EPYC).", "r²SCAN relaxation, 6 runs (78 to 83 atoms): 25 to 58 s each on 16 vCPUs (AMD EPYC, Intel Xeon).", "r²SCAN single point, 6 runs (78 to 83 atoms): 6 to 16 s each on 16 vCPUs (AMD EPYC, Intel Xeon).", "HSE06 single point, 6 runs (78 to 83 atoms): 23 to 99 s each on 16 vCPUs (AMD EPYC, Intel Xeon)."]}